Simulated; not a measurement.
{"material": "P-4m2 Ga₂AsP(100) [zincblende (110)] on P2₁/c Ba₃P₁₄(010)", "family": "junctions of semiconductors and insulators", "design": {"substrate": "Ba3P14", "film": "Ga2AsP", "fit": 1}, "method": "One abrupt interface between two stoichiometric slabs in vacuum, at 0 K, with the film strained to the substrate. Indices are on the axes of each space group's standard setting. Each crystal was relaxed beforehand in r²SCAN+rVV10 in VASP. The learned potential PET-MAD ranked its faces and endings, and with D3 chose the arrangement, and but for magnetic metals and some other magnets set the film's thinning and inner displacements and each slab's far face, which DFT holds as they are. r²SCAN+rVV10 in our DFT code (PAW, 480 eV, dipole correction) relaxed up to 6 Å on each side of the interface, and the same atoms of each slab alone, for up to three pairs of endings. The values are those of the pair with the highest work of separation less the cost of its two cuts, which is the potential's less what the bare slabs gain in DFT. Band edges are those of the unstrained bulk crystals in HSE06, plus any spin–orbit shift from r²SCAN in VASP, lined up by the atoms' potentials in each slab's middle, and followed to the interface along any field there.", "check_against_measurements": {"summary": "The valence offsets were compared with published measurements on 103 pairs, whatever face was measured, and the conduction offsets on 40, many of them derived from measured gaps. They were 0.91 and 0.93 eV off (root mean square). Half of the valence offsets were within 0.38 eV, but 19 missed by over 1 eV, and the worst by 3.9 eV. Sorted afterwards, those with a face that is said to be made neutral by a partly filled plane, or with a warning of a field, did no better than predicting no change, and those with a gap of over 6 eV were about 1.2 eV off. The work and the dipole are unchecked. About a fifth of the library was added after this comparison: most of its magnets, ordered alloys and semimetals, every crystal of over 24 atoms, and those with Pr, Nd or a noble gas.", "properties": {"valence offset": {"bar": "missed, with a mean error in a change of 0.92 eV, against a bar of 0.35 and 1.76 for predicting no change", "least_change_taken_as_resolved": "0.95 eV"}, "conduction offset": {"bar": "missed, with a mean error in a change of 0.70 eV, against a bar of 0.35 and 1.42 for predicting no change", "least_change_taken_as_resolved": "0.95 eV"}}}, "warnings": ["Under this face, Ga₂AsP's ordered cell has planes with unlike shares of As and P, where a random alloy's are alike. So its bare levels and the values belong to this ordering and ending, and needn't be the alloy's.", "Only those faces of Ba₃P₁₄ that have small cells were tried, so it may have one of lower energy.", "Ga₂AsP is a small ordered cell, which stands for a crystal whose mixed atoms are usually disordered. Its gap and band edges may differ from a random one's by a few tenths of an eV.", "Nothing tests how far the two crystals would react in time, or whether this interface could be grown. Other faces, endings or oxygen contents can give very different values."], "caution": "Some of these results are doubtful; see the notes after them.", "substrate": {"formula": "Ba3P14", "space_group": "P2_1/c", "lattice_lengths_A": [6.536, 12.994, 11.892], "face": "(010)", "cells_in_the_ending": 1, "outer_planes_before_relaxing": "P, P at 0.8 Å, P at 1.2 Å, BaP at 1.6 Å (the cut goes through a plane of P₂, and leaves it partly filled, with P)", "on_the_relaxed_bare_face": "each element's outermost atom lies at a depth of 0.0 Å for P and 2.0 Å for Ba", "hse06_gap_eV": 2.43, "r2scan_rvv10_gap_without_spin_orbit_coupling_eV": 1.98, "spin_orbit_coupling_included": true, "bare_ionisation_energy_eV": 5.96, "bare_electron_affinity_eV": 3.53}, "film": {"formula": "Ga2AsP", "space_group": "P-4m2", "lattice_lengths_A": [3.912, 3.912, 5.561], "face": "(100)", "cells_in_the_ending": 1, "outer_planes_before_relaxing": "GaP, GaAs at 2.0 Å", "on_the_relaxed_bare_face": "each element's outermost atom lies at a depth of 0.0 Å for P, 0.5 Å for Ga and 2.1 Å for As", "note": "The lattice lengths are the unstrained crystal's, and the bare levels the strained film's.", "hse06_gap_eV": 1.76, "r2scan_rvv10_gap_without_spin_orbit_coupling_eV": 1.45, "spin_orbit_coupling_included": true, "bare_ionisation_energy_eV": 5.39, "bare_electron_affinity_eV": 3.63}, "fit": "3 cells of Ga₂AsP(100) on 1 of Ba₃P₁₄(010), with [011] along [100], in 65.3 Å² and 123 atoms; the film is strained by +4.0% and −3.9% in the plane and +0.4% along its normal", "values": {"valence_offset_eV": 1.49, "conduction_offset_eV": 0.82, "work_of_separation_J_per_m2": 0.6, "shortest_distance_across_A": 2.2, "interface_dipole_eV": 0.92, "alignment": "staggered (type II), with the lower conduction edge in Ba₃P₁₄ and the higher valence edge in Ga₂AsP"}, "standard_errors": {}, "definitions": {"valence_offset_eV": "The film's valence edge less the substrate's.", "conduction_offset_eV": "The film's conduction edge less the substrate's.", "work_of_separation_J_per_m2": "The energy to part the interface into two relaxed slabs, with the film still strained.", "shortest_distance_across_A": "The shortest distance between an atom of the substrate and one of the film.", "interface_dipole_eV": "How far joining raises the film's levels against the substrate's, from where a common vacuum level puts them."}, "search": ["the learned potential PET-MAD, with D3's dispersion, relaxed 32 placings of 2 pairs of endings, and has a work of separation of 0.67 J/m² for this one", "Ba₃P₁₄ ends, before relaxing and in one cell of its face, in P, P at 0.8 Å, P at 1.2 Å, BaP at 1.6 Å (the cut goes through a plane of P₂, and leaves it partly filled, with P)", "Ga₂AsP ends, before relaxing and in one cell of its face, in GaP, GaAs at 2.0 Å", "Ga₂AsP's indices are on its ordered cell's axes, and its (100) is the (110) face of its parent zincblende"], "other_endings": ["in the same DFT with Ga₂AsP ending in GaAs, GaP at 2.0 Å, which ranks 0.12 J/m² behind: valence offset +1.35 eV, conduction offset +0.68 eV, dipole +0.78 eV and work of separation 0.49 J/m², with a bare ionisation energy of 5.39 eV for Ga₂AsP and As–P nearest across (its joined cell's furthest atom, of Ba, moved 1.46 Å; less sure, for a rearranged joined cell)"], "bonding": "shortest distance across 2.20 Å (P–P, the film's atom first); contacts within 1.17 times their covalent radii and 0.7 Å of both atoms' shortest: P–P 1.5 per nm² at 2.20 Å, Ga–P 3.1 per nm² at 2.52–2.62 Å, P–Ba 1.5 per nm² at 3.12 Å, Ga–Ba 1.5 per nm² at 3.31 Å", "structure": {"cell_A": [[6.536, 0.0, 0.0], [-0.079, 9.985, 0.0], [0.0, 0.0, 57.6]], "symbols": "P P P Ba P P P P Ba P P P P Ba P P P P P P Ba P P P P Ba P P P P Ba P P P P P P Ba P P P P Ba P P P P Ba P P P Ga As Ga P Ga As Ga P Ga As Ga P Ga As Ga P Ga As Ga P Ga As Ga P Ga As Ga P Ga As Ga P Ga As Ga P Ga As Ga P Ga As Ga P Ga As Ga P Ga As Ga P Ga As Ga P Ga As Ga P Ga As Ga P Ga As Ga P Ga As Ga P", "substrate_atoms": 51, "positions_from_the_learned_potential_A": [[4.26, 3.5, 7.13], [5.75, 2.15, 8.01], [4.53, 0.36, 8.36], [4.97, 5.82, 9.14], [2.75, 3.34, 8.62], [2.94, 1.27, 9.45], [5.94, 3.01, 10.05], [3.86, 2.96, 10.62], [6.53, 0.03, 10.86], [2.52, 6.88, 10.91], [0.5, 6.82, 11.61], [3.57, 8.58, 11.9], [3.82, 6.45, 12.71], [1.34, 3.73, 12.78], [2.1, 9.51, 13.19], [0.88, 7.73, 13.59], [5.73, 1.39, 13.73], [2.42, 6.39, 14.36], [4.19, 2.74, 14.49], [5.41, 4.51, 14.9], [4.56, 8.75, 15.33], [0.59, 1.47, 15.37], [0.32, 3.59, 16.19], [3.83, 1.83, 16.46], [5.85, 1.87, 17.18], [3.23, 4.99, 17.29], [0.61, 8.12, 17.4], [2.63, 8.15, 18.12], [6.14, 6.4, 18.39], [5.87, 8.51, 19.21], [1.9, 1.24, 19.25], [1.05, 5.47, 19.68], [2.27, 7.25, 20.09], [4.04, 3.6, 20.22], [0.73, 8.59, 20.86], [5.58, 2.25, 20.99], [4.31, 0.52, 21.5], [5.12, 6.26, 21.72], [2.67, 3.63, 21.91], [2.9, 1.54, 22.78], [6.01, 3.19, 22.93], [4.01, 3.26, 23.7], [-0.01, 9.96, 23.66], [2.92, 7.62, 23.86], [0.9, 6.97, 24.54], [3.66, 9.22, 25.25], [4.3, 7.11, 25.55], [1.4, 3.81, 25.37], [1.86, 9.71, 26.43], [1.13, 7.65, 26.62], [2.81, 6.24, 26.9], [0.36, 4.1, 49.74], [4.85, 3.08, 50.47], [3.9, 3.9, 48.34], [1.74, 3.01, 48.2], [0.69, 3.87, 46.24], [4.98, 3.02, 46.3], [3.91, 3.91, 44.31], [1.74, 3.01, 44.31], [0.71, 3.86, 42.34], [5.01, 3.01, 42.34], [3.91, 3.91, 40.38], [1.74, 3.01, 40.38], [0.71, 3.86, 38.41], [5.01, 3.01, 38.41], [3.91, 3.91, 36.45], [1.74, 3.01, 36.45], [0.71, 3.86, 34.48], [5.01, 3.01, 34.49], [3.91, 3.93, 32.56], [1.75, 3.03, 32.5], [0.75, 3.85, 30.51], [5.07, 2.93, 30.65], [3.68, 3.91, 29.04], [1.66, 2.99, 28.46], [4.74, 0.77, 49.74], [2.62, 9.74, 50.47], [1.75, 0.57, 48.34], [6.04, 9.66, 48.2], [5.07, 0.54, 46.24], [2.75, 9.68, 46.3], [1.75, 0.58, 44.31], [6.05, 9.67, 44.31], [5.1, 0.54, 42.34], [2.78, 9.67, 42.34], [1.75, 0.58, 40.38], [6.05, 9.67, 40.38], [5.1, 0.54, 38.41], [2.78, 9.67, 38.41], [1.75, 0.58, 36.45], [6.05, 9.67, 36.45], [5.1, 0.54, 34.48], [2.78, 9.67, 34.49], [1.75, 0.59, 32.53], [6.06, 9.66, 32.54], [5.11, 0.45, 30.58], [2.76, 9.66, 30.55], [1.6, 0.58, 28.7], [5.81, 9.9, 28.45], [2.51, 7.42, 49.74], [0.47, 6.41, 50.47], [6.05, 7.23, 48.34], [3.89, 6.33, 48.2], [2.84, 7.19, 46.24], [0.59, 6.35, 46.3], [6.06, 7.23, 44.31], [3.9, 6.34, 44.31], [2.87, 7.19, 42.34], [0.63, 6.34, 42.34], [6.06, 7.23, 40.38], [3.9, 6.34, 40.38], [2.87, 7.19, 38.41], [0.63, 6.34, 38.41], [6.06, 7.23, 36.45], [3.9, 6.34, 36.45], [2.87, 7.19, 34.48], [0.63, 6.34, 34.49], [6.08, 7.25, 32.52], [3.91, 6.34, 32.53], [2.83, 7.22, 30.64], [0.6, 6.34, 30.48], [6.09, 7.6, 28.66], [4.01, 6.26, 28.73]], "relaxed_positions_A": [[4.26, 3.5, 7.13], [5.75, 2.15, 8.01], [4.53, 0.36, 8.36], [4.97, 5.82, 9.14], [2.75, 3.34, 8.62], [2.94, 1.27, 9.45], [5.94, 3.01, 10.05], [3.86, 2.96, 10.62], [6.53, 0.03, 10.86], [2.52, 6.88, 10.91], [0.5, 6.82, 11.61], [3.57, 8.58, 11.9], [3.82, 6.45, 12.71], [1.34, 3.73, 12.78], [2.1, 9.51, 13.19], [0.88, 7.73, 13.59], [5.73, 1.39, 13.73], [2.42, 6.39, 14.36], [4.19, 2.74, 14.49], [5.41, 4.51, 14.9], [4.56, 8.75, 15.33], [0.59, 1.47, 15.37], [0.32, 3.59, 16.19], [3.83, 1.83, 16.46], [5.85, 1.87, 17.18], [3.23, 4.99, 17.29], [0.61, 8.12, 17.4], [2.63, 8.15, 18.12], [6.14, 6.4, 18.39], [5.87, 8.51, 19.21], [1.9, 1.24, 19.25], [1.05, 5.47, 19.68], [2.27, 7.25, 20.09], [4.04, 3.6, 20.22], [0.73, 8.59, 20.86], [5.58, 2.25, 20.99], [4.34, 0.5, 21.48], [5.15, 6.21, 21.81], [2.64, 3.59, 21.87], [2.91, 1.49, 22.75], [5.93, 3.19, 22.97], [3.9, 3.23, 23.72], [0.02, 10.06, 23.81], [2.82, 7.45, 23.79], [0.8, 6.98, 24.48], [3.7, 8.96, 25.22], [4.14, 6.79, 25.47], [0.09, 4.14, 26.06], [2.0, 9.57, 26.43], [1.1, 7.59, 26.56], [2.69, 6.08, 26.91], [0.36, 4.08, 49.6], [4.86, 3.06, 50.33], [3.91, 3.88, 48.19], [1.74, 2.99, 48.05], [0.69, 3.84, 46.1], [4.98, 3.0, 46.15], [3.91, 3.89, 44.16], [1.75, 2.99, 44.16], [0.72, 3.84, 42.2], [5.02, 2.99, 42.2], [3.91, 3.89, 40.23], [1.75, 2.99, 40.23], [0.72, 3.84, 38.27], [5.02, 2.99, 38.27], [3.91, 3.89, 36.3], [1.75, 2.99, 36.3], [0.72, 3.84, 34.34], [5.02, 2.99, 34.34], [3.93, 3.89, 32.36], [1.76, 3.02, 32.39], [0.75, 3.74, 30.37], [5.0, 3.0, 30.39], [4.11, 3.49, 28.1], [1.77, 2.96, 28.41], [4.75, 0.75, 49.6], [2.62, 9.72, 50.33], [1.75, 0.55, 48.19], [6.05, 9.64, 48.05], [5.08, 0.52, 46.1], [2.75, 9.66, 46.15], [1.76, 0.56, 44.16], [6.05, 9.65, 44.16], [5.1, 0.52, 42.2], [2.79, 9.65, 42.2], [1.76, 0.56, 40.23], [6.05, 9.65, 40.23], [5.1, 0.52, 38.27], [2.79, 9.65, 38.27], [1.76, 0.56, 36.3], [6.05, 9.65, 36.3], [5.1, 0.52, 34.34], [2.79, 9.65, 34.34], [1.75, 0.59, 32.39], [6.05, 9.65, 32.38], [5.1, 0.57, 30.45], [2.78, 9.64, 30.44], [1.57, 0.65, 28.66], [5.82, 9.91, 28.32], [2.52, 7.4, 49.6], [0.47, 6.39, 50.33], [6.06, 7.21, 48.19], [3.89, 6.31, 48.05], [2.85, 7.17, 46.1], [0.6, 6.33, 46.15], [6.06, 7.21, 44.16], [3.9, 6.32, 44.16], [2.87, 7.17, 42.2], [0.63, 6.32, 42.2], [6.06, 7.21, 40.23], [3.9, 6.32, 40.23], [2.87, 7.17, 38.27], [0.63, 6.32, 38.27], [6.06, 7.21, 36.3], [3.9, 6.32, 36.3], [2.87, 7.17, 34.34], [0.63, 6.32, 34.34], [6.09, 7.23, 32.36], [3.92, 6.32, 32.4], [2.85, 7.18, 30.48], [0.61, 6.3, 30.32], [5.96, 7.6, 28.58], [4.04, 6.15, 28.64]], "largest_force_eV_per_A": 0.07}, "notes_on_the_results": {"warnings": ["Ba₃P₁₄'s bare levels, and so the dipole, are those of its partly filled plane, and may be far from a real surface's. So may the line-up, where the crystals hardly bond.", "The joined cell has rearranged, moving an atom of Ba in Ba₃P₁₄ by 1.3 Å, and another search could end elsewhere."]}, "run_times": ["structure search with the learned potential PET-MAD and D3 (123 atoms): 212 s on 16 vCPUs (AMD EPYC).", "r²SCAN+rVV10 potentials and edges of a bulk crystal in our DFT code, 2 runs (4 to 34 atoms): 7 to 13 s each on 16 vCPUs (AMD EPYC, Intel Xeon).", "HSE06 band edges of a bulk crystal in our DFT code (34 atoms): 10 s on 60 vCPUs (AMD EPYC).", "HSE06 band edges of a bulk crystal in our DFT code (4 atoms): 6 s on 16 vCPUs (AMD EPYC).", "r²SCAN+rVV10 relaxation of a slab in our DFT code, 5 runs (51 to 123 atoms): 46 to 1,069 s each on 16 vCPUs (AMD EPYC, Intel Xeon).", "r²SCAN+rVV10 single point of a slab in our DFT code, 5 runs (51 to 123 atoms): 20 to 228 s each on 16 vCPUs (AMD EPYC, Intel Xeon)."]}